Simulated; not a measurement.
{"reaction": "TiI4 + Zn(C2H5)2 → Ti(C2H5)I3 + Zn(C2H5)I", "what": "Exchange of ligands in the gas: I on Ti changes places with C2H5 on the Zn of Zn(C2H5)2.", "about": "One reaction of two uncharged molecules in the gas. The first is a precursor for atomic layer or chemical vapour deposition, a fragment of one or the product of its earlier exchanges, and the other a co-reactant, etchant, by-product or radical that it may meet. Such reactions run where doses overlap, and are only analogues of those on a surface. The reaction was listed by rule, so the same pair may react faster in another way, and its molecules may never have been made. Each is taken as a monomer, though some, such as BH3 and many of Al's, dimerise. Formulas show which atoms are joined, and no multiple bonds.", "method": {"program": "PySCF 2.15.1, in Gaussian basis sets with density fitting. Elements beyond Kr have scalar-relativistic core potentials, and lighter ones no relativity.", "search": "The learned potential OrbMol-v2 searched each molecule's shapes, conformers and spins. It sought the path from random guesses with the bonds half made, and by drawing the free molecules together, and followed each saddle down on both sides. Isomers of one complex are taken to interconvert freely.", "structures": "The lowest few forms of each molecule and the lowest path's saddles were relaxed in ωB97X-D3(BJ), in def2-TZVP with def2-SVP on C and H. So were that path's intermediates, and the reactants' complex and the deepest one where the potential binds them by over 34 kJ/mol, in one whole spin. That functional also gave the harmonic vibrations (by finite differences), the dipoles, the Mayer bond orders and the Hirshfeld charges, whose free atoms are spherical, spin-restricted Hartree–Fock ones.", "energies": "Single points on those structures in def2-TZVPD, with no counterpoise correction. ωB97M-V is the main method, and each molecule has the spin that is lowest in it. Open shells are unrestricted, and so is a singlet saddle, pair's complex or molecule with a partly filled d shell, where ωB97X-D3(BJ) finds that lower. Those states were tested for stability only in that functional, from which the others start. The d⁰ molecules of Cr, Ru and Os were tested too, unless a doubt says otherwise, but are taken as open shells only where all four functionals prefer that by 8 kJ/mol or more, since exact exchange favours it. Other singlet molecules are restricted and untested. r²SCAN has no exact exchange, and usually puts barriers too low. Spin–orbit coupling is left out, but for the levels of free O, OH and halogen atoms, which are from separate first-order PBE0 runs in our DFT code.", "CCSD(T)": "On restricted Hartree–Fock orbitals with a frozen core, in def2-TZVPP, plus MP2's change on going to def2-QZVPP. It isn't extrapolated to a complete basis. Transition metals' outer s and p shells, and the d shells of Ga to Br and In to I, are correlated in these valence bases with no counterpoise correction, which overbinds their saddles and complexes (by up to 26 kJ/mol, or 39%, in a few tests in MP2).", "thermal_terms": "Ideal gases at 1 bar, of rigid rotors with unscaled harmonic vibrations, each in one conformer. The entropy of modes under about 100 cm⁻¹ is damped by Grimme's formula. All the methods share these terms.", "rates": "Transition-state theory from the free reactants over each saddle, with Eckart's tunnelling. That is in series with their meeting, as hard spheres 5 Å across, and with the products' parting, by detailed balance with such a meeting (or for a single product, with its falling apart at kT/h). They're forward rates, in the limit of high pressure, with any complex in a steady state. An error of 10 kJ/mol changes one eightfold at 300 °C. The shared entropies' error can be tenfold too, and isn't in the spread."}, "known_errors": ["Against measurements on small molecules, ωB97M-V missed three of our five marks. Its reaction enthalpies are off by 7 kJ/mol on average (8%) in 27 cases with no transition metal, which passed, and by 20 (24%) in 14 with one, which missed. Its 16 rates of abstraction are off threefold on average, which passed. Its 12 other rates are off twentyfold, and their changes between like cases by 106%, which missed. The worst are its only two of transition metals: Ti(NMe2)4 with NH3 is ten million times too slow, for no known reason, and Fe(CO)4 with H2, which changes spin, 20,000 times too fast. Its 20 activation energies are off by 7 kJ/mol (42%), which missed. In that order CCSD(T), which lacks that Ti case, is off by 6%, 16%, elevenfold, eightfold and 21%. Four more cases have no calculated rate. Nearly all the rates are of silanes and germanes, and none is of Mo, W, Ru, Rh or Ir, nor of an exchange between centres, a silylation, an addition to an oxo or a transfer of O.", "In 47 random cases with a rate, most of them small, a separate search from other random starts gave one over ten times higher in 1 (2%), by 300,000 times, and over ten times lower in 2.", "DFT refines only the potential's lowest saddle for a stage, unless that fails. "], "molecules": {"TiI4": {"spin": "singlet", "reacting_bonds": ["Ti–I 2.49 Å, order 1.33"], "dipole_D": 0.0, "symmetry_number": 12}, "Zn(C2H5)2": {"spin": "singlet", "reacting_bonds": ["Zn–C 1.96 Å, order 0.97"], "charges_e": ["Zn +0.48"], "dipole_D": 0.13, "symmetry_number": 2}, "Ti(C2H5)I3": {"spin": "singlet", "reacting_bonds": ["Ti–C 2.01 Å, order 1.17"], "dipole_D": 2.02, "symmetry_number": 1}, "Zn(C2H5)I": {"spin": "singlet", "reacting_bonds": ["Zn–I 2.42 Å, order 1.10"], "charges_e": ["Zn +0.45"], "dipole_D": 2.2, "symmetry_number": 1}}, "reaction_enthalpy_at_298_K_kJ_mol": {"ωB97M-V": -50.5, "PBE0-D3(BJ)": -37.4, "r²SCAN-D4": -29.4, "CCSD(T)": -25.9, "range": "24.6 kJ/mol, 69% of their mean size", "signs": "agree"}, "of_which_zero_point_kJ_mol": -1.6, "reaction_entropy_at_298_K_J_mol_K": 22.6, "ωB97M-V_reaction_free_energy_at_1_bar_kJ_mol": {"100 °C": -59.2, "200 °C": -61.9, "300 °C": -64.8, "400 °C": -67.7}, "paths": [{"whole_spin": "singlet", "tries": 208, "path": "The lowest found. A lower one may exist.", "stages": [{"saddle_between": "the reactants' complex and the products' complex, by descents in DFT", "imaginary_mode_cm-1": "59i", "enthalpy_over_the_free_reactants_at_298_K_kJ_mol": {"ωB97M-V": -4.5, "PBE0-D3(BJ)": -10.5, "r²SCAN-D4": -1.9, "range": "8.6 kJ/mol, of values near zero", "signs": "too near zero to tell"}, "of_which_zero_point_kJ_mol": 1.3, "entropy_at_298_K_J_mol_K": -174.9, "parting": ["Ti–I 2.52 Å, order 1.25", "Zn–C 1.98 Å, order 0.94"], "forming": ["Ti–C 3.22 Å, order 0.09", "Zn–I 3.07 Å, order 0.10"], "charge_on_the_first_reactants_atoms_e": 0.14, "structure_Å": "Ti 0.00 0.00 0.00; I 1.07 1.57 1.60; I -2.18 -0.45 1.14; I 1.74 -1.83 -0.06; I -0.14 1.46 -2.05; Zn 0.64 -1.37 -2.90; C -1.10 -2.03 -2.24; H -1.30 -1.82 -1.17; H -1.01 -3.13 -2.24; C -2.32 -1.59 -3.06; H -2.43 -0.49 -3.06; H -2.22 -1.89 -4.12; H -3.26 -2.01 -2.68; C 2.30 -1.07 -3.91; H 2.03 -0.83 -4.96; H 2.83 -2.03 -3.96; C 3.23 0.01 -3.36; H 2.76 1.01 -3.37; H 4.17 0.10 -3.94; H 3.52 -0.18 -2.31"}], "lowest_complexes_found": [{"what": "the products' complex", "enthalpy_over_the_free_reactants_at_298_K_kJ_mol": {"ωB97M-V": -86.7, "PBE0-D3(BJ)": -80.9, "r²SCAN-D4": -52.8, "range": "33.9 kJ/mol, 46% of their mean size", "signs": "agree"}, "entropy_at_298_K_J_mol_K": -178.1, "parting": ["Ti–I 2.79 Å, order 0.72", "Zn–C 4.77 Å, order 0.00"], "forming": ["Ti–C 2.04 Å, order 1.12", "Zn–I 2.65 Å, order 0.53"], "other_bonds_between_the_two": ["Ti–C 2.48 Å, order 0.29", "Ti–H 2.10 Å, order 0.20", "I–Zn 2.68 Å, order 0.47", "I–Zn 2.83 Å, order 0.31"], "charge_on_the_first_reactants_atoms_e": -0.14}]}], "rates": {"°C": [100, 200, 300, 400], "log10_rate_constant_cm3_per_molecule_and_s": {"ωB97M-V": [-15.0, -15.1, -15.1, -15.1], "PBE0-D3(BJ)": [-14.2, -14.4, -14.6, -14.6], "r²SCAN-D4": [-15.4, -15.4, -15.4, -15.3], "range": [1.2, 1.0, 0.8, 0.7]}, "ωB97M-V_log10_chance_per_collision": [-5.4, -5.5, -5.6, -5.6], "ωB97M-V_limited_at_300_°C_by": "a saddle", "ωB97M-V_tunnelling_factor_at_the_highest_saddle": [1.0, 1.0, 1.0, 1.0]}, "doubts": ["Some of these results are doubtful; see the notes after them."], "notes_on_the_results": {"doubts": ["TiI4 didn't converge in PW6B95-D3(BJ).", "On the potential the singlet saddle's descent towards the products stops in a strained form, about 33 kJ/mol over them. The way between the two wasn't sought, so the barrier may be higher.", "Its highest saddle lies below the free reactants in electronic energy, where transition-state theory overstates the rate. No barrier was sought on the way into the complex before it."]}, "run_times": ["search over shapes, conformers and spins, with the learned potential OrbMol-v2, 4 runs (5 to 15 atoms): 17 to 36 s each on 4 vCPUs (AMD EPYC).", "ωB97X-D3(BJ) relaxations and vibrations, and single points in four functionals, in PySCF, 3 runs (5 to 15 atoms): 303 to 1,523 s each on 8 vCPUs (AMD EPYC, Intel Xeon).", "ωB97X-D3(BJ) relaxations and vibrations, and single points in four functionals, in PySCF (9 atoms): 239 s on 4 vCPUs (AMD EPYC).", "search for a reaction's path, with the learned potential OrbMol-v2, 2 runs (20 atoms): 910 to 1,069 s each on 16 vCPUs (AMD EPYC).", "ωB97X-D3(BJ) saddle search and vibrations, and single points in four functionals, in PySCF (20 atoms): 9,056 s on 16 vCPUs (AMD EPYC).", "ωB97X-D3(BJ) relaxation of a complex, its vibrations, and single points in four functionals, in PySCF (20 atoms): 5,365 s on 16 vCPUs (AMD EPYC).", "CCSD(T) in a triple-zeta basis, and MP2 in that and a quadruple-zeta one, in PySCF, 3 runs (5 to 15 atoms): 576 to 2,501 s each on 16 vCPUs (AMD EPYC).", "CCSD(T) in a triple-zeta basis, and MP2 in that and a quadruple-zeta one, in PySCF (11 atoms): 2,631 s on 32 vCPUs (AMD EPYC)."]}